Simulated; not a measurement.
{"material": "amorphous Ge₃₆Si₈Se₅₆", "family": "chalcogenide glasses", "design": {"Ge": 36, "As": 0, "Sb": 0, "Si": 8, "Ga": 0, "chalcogens": {"Se": 100}}, "nominal_atomic_percent": {"Ge": 36, "Si": 8, "Se": 56.0}, "method": "One small cell of this glass, which a learned potential quenched from the melt. r²SCAN-D3 in the DFT code relaxed the atoms without spin, in a cell whose volume the potential had set, and HSE06 was run on the result. A gap lies between a cell's highest filled and lowest empty levels at Γ. The gap without tail states leaves about four orbitals per hundred atoms out of each band. The formation energy is from the elements' crystals, with no correction. The quench is many orders of magnitude faster than any real melt's, and the glass has no hydrogen or pores, so a deposited film may be denser or lighter. This composition may crystallise or unmix when it is really melted. In tests r²SCAN-D3 lowered the potential's resting cells by 20 to 75 meV/atom, so the potential's structures are approximate.", "check_against_measurements": "None of these values has been checked against measurements.", "atoms_in_the_cell": {"Ge": 29, "Se": 45, "Si": 6}, "shows_crystalline_order": false, "formation_energy_ev_per_atom": -0.198, "r2scan_gap_ev": 0.625, "r2scan_gap_without_tail_states_ev": 1.622, "hse06_gap_ev": 0.933, "hse06_gap_without_tail_states_ev": 2.038, "relaxation": {"converged": true, "steps": 38, "energy_change_ev": -2.693, "largest_force_left_ev_per_angstrom": 0.048}, "structure_from_the_learned_potential": {"cubic_cell_side_angstrom": 13.104, "positions_angstrom": {"Ge": [[3.59, 7.998, 2.592], [4.296, 4.604, 1.281], [8.777, 1.306, 10.272], [7.494, 2.865, 0.337], [12.35, 5.527, 5.866], [8.245, 12.852, 2.435], [11.957, 9.315, 9.639], [4.513, 1.314, 12.128], [4.841, 11.294, 8.55], [7.492, 6.177, 3.543], [10.995, 3.015, 4.273], [7.258, 3.407, 9.902], [4.436, 7.145, 0.295], [11.539, 5.39, 1.404], [7.063, 9.783, 4.448], [11.656, 12.607, 3.108], [5.404, 8.653, 11.591], [0.967, 4.932, 3.043], [1.973, 12.476, 0.636], [7.106, 7.097, 8.779], [1.968, 12.604, 4.255], [10.319, 12.248, 7.595], [5.894, 3.892, 7.808], [13.064, 10.445, 6.123], [10.219, 6.91, 12.906], [4.894, 1.033, 2.686], [1.493, 8.167, 7.992], [10.66, 1.736, 12.246], [10.64, 5.536, 9.21]], "Se": [[0.288, 3.327, 4.739], [0.543, 4.358, 0.821], [2.208, 3.413, 11.018], [12.345, 10.413, 3.835], [5.637, 3.565, 11.732], [2.211, 9.715, 6.264], [10.096, 1.506, 8.321], [12.706, 0.67, 11.343], [12.783, 12.435, 7.3], [4.946, 7.947, 9.322], [3.212, 5.538, 3.468], [5.555, 7.794, 4.098], [11.504, 4.01, 11.117], [8.484, 8.914, 8.021], [11.98, 8.578, 7.294], [10.671, 9.038, 0.886], [10.317, 12.469, 1.105], [5.158, 11.892, 6.159], [3.574, 11.765, 2.52], [4.086, 10.681, 11.925], [7.114, 12.248, 9.346], [6.257, 3.682, 2.419], [10.083, 4.566, 5.769], [11.791, 7.213, 10.762], [7.201, 10.439, 1.957], [1.18, 10.121, 9.828], [3.912, 0.995, 8.639], [12.443, 6.647, 3.439], [6.577, 2.233, 6.203], [9.109, 8.251, 4.218], [8.294, 5.656, 10.403], [2.312, 7.288, 12.164], [7.695, 6.912, 1.107], [3.298, 2.197, 1.094], [0.54, 0.69, 2.455], [0.445, 2.586, 8.143], [10.373, 0.729, 4.755], [10.445, 11.118, 10.227], [10.222, 3.473, 2.076], [6.912, 5.818, 6.823], [6.689, 0.48, 0.357], [7.707, 9.372, 11.743], [3.559, 4.58, 7.62], [3.272, 1.698, 4.81], [0.69, 10.307, 0.441]], "Si": [[2.09, 9.546, 11.94], [0.128, 2.653, 10.407], [8.755, 8.738, 2.011], [4.717, 0.98, 6.453], [8.286, 10.345, 9.783], [2.604, 2.924, 8.812]]}}, "structure_relaxed_by_dft": {"cubic_cell_side_angstrom": 13.104, "positions_angstrom": {"Ge": [[3.282, 8.989, 2.603], [4.032, 4.823, 1.317], [8.693, 0.943, 10.083], [7.445, 3.357, 0.285], [12.032, 5.226, 5.757], [8.176, 12.977, 2.198], [11.868, 9.396, 9.61], [4.747, 1.318, 12.121], [4.431, 10.632, 9.064], [6.97, 6.609, 3.762], [10.973, 2.782, 3.927], [7.256, 3.542, 9.963], [4.327, 7.459, 0.713], [11.654, 5.301, 1.211], [7.095, 10.114, 4.565], [11.872, 12.467, 2.988], [5.586, 8.631, 11.918], [1.05, 4.869, 3.102], [2.095, 12.277, 0.689], [7.243, 7.288, 8.74], [2.797, 12.207, 4.545], [10.379, 12.369, 7.543], [5.86, 4.065, 7.878], [13.059, 10.338, 6.103], [10.229, 6.939, 12.759], [5.237, 1.403, 2.732], [1.538, 7.966, 7.951], [10.572, 1.243, 12.521], [10.764, 5.526, 9.38]], "Se": [[0.17, 3.145, 4.644], [0.739, 4.311, 0.864], [2.175, 3.386, 11.0], [12.008, 10.263, 3.924], [5.511, 3.792, 11.708], [2.132, 9.423, 5.994], [10.084, 1.603, 8.25], [12.826, 0.76, 11.709], [12.876, 12.265, 7.422], [5.08, 8.012, 9.518], [3.202, 5.442, 3.679], [5.219, 8.47, 4.288], [11.316, 3.919, 11.245], [8.587, 9.118, 8.083], [12.179, 8.338, 7.273], [10.795, 8.896, 1.029], [10.427, 12.318, 1.01], [4.953, 11.98, 5.98], [3.94, 11.442, 2.344], [4.139, 10.67, 11.707], [6.54, 12.051, 9.312], [6.165, 3.832, 2.391], [9.798, 4.255, 5.296], [12.012, 7.166, 10.785], [7.328, 10.499, 2.006], [1.325, 9.925, 9.727], [3.723, 1.091, 8.499], [12.383, 6.454, 3.426], [6.535, 2.382, 6.283], [8.989, 8.211, 4.326], [8.226, 5.871, 10.428], [2.632, 7.161, 12.033], [7.605, 6.945, 1.288], [3.48, 1.796, 1.081], [0.721, 0.455, 2.438], [0.253, 2.702, 8.239], [10.524, 0.551, 4.584], [10.008, 11.803, 10.189], [10.354, 3.152, 1.652], [6.916, 5.985, 6.823], [7.139, 0.777, 0.055], [7.879, 9.431, 11.804], [3.503, 4.684, 7.623], [3.342, 1.695, 4.583], [0.857, 9.99, 0.421]], "Si": [[2.151, 9.345, 11.836], [0.014, 2.69, 10.539], [8.818, 8.686, 2.092], [4.668, 1.085, 6.356], [8.114, 10.55, 9.858], [2.49, 3.013, 8.759]]}}, "run_times": ["a learned potential's quench at 0.5 K/ps in LAMMPS, 4 melts to a run, 4 runs (400 atoms): 6,637 to 7,332 s each on 4 vCPUs (AMD EPYC).", "a learned potential's quench of 6 small cells in LAMMPS (80 atoms): 285 s on 4 vCPUs (AMD EPYC).", "r²SCAN-D3 relaxation, 6 runs (80 to 81 atoms): 146 to 390 s each on 16 vCPUs (AMD EPYC, Intel Xeon).", "r²SCAN-D3 single point, 6 runs (80 to 81 atoms): 10 to 22 s each on 16 vCPUs (AMD EPYC, Intel Xeon).", "HSE06 single point, 6 runs (80 to 81 atoms): 30 to 42 s each on 16 vCPUs (AMD EPYC, Intel Xeon)."]}